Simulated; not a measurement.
{"material": "Fd-3m YIr₂(110) on R-3m RbTmO₂(10-14)", "family": "metals on semiconductors and insulators", "design": {"substrate": "RbTmO2", "film": "YIr2", "fit": 1}, "method": "One abrupt interface between two stoichiometric slabs in vacuum, at 0 K, with the film strained to the substrate. Indices are on the axes of each space group's standard setting. Each crystal was relaxed beforehand in r²SCAN+rVV10 in VASP. The learned potential PET-MAD ranked its faces and endings, and with D3 chose the arrangement, and but for magnetic metals and some other magnets set the film's thinning and inner displacements and each slab's far face, which DFT holds as they are. r²SCAN+rVV10 in our DFT code (PAW, 480 eV, dipole correction) relaxed up to 6 Å on each side of the interface, and the same atoms of each slab alone, for up to three pairs of endings. The values are those of the pair with the highest work of separation less the cost of its two cuts, which is the potential's less what the bare slabs gain in DFT. Band edges are those of the unstrained bulk crystals in HSE06, plus any spin–orbit shift from r²SCAN in VASP, lined up by the atoms' potentials in each slab's middle, and followed to the interface along any field there.", "check_against_measurements": {"summary": "The barriers were compared with published measurements on 249 pairs, whatever face was measured and with a pair's two barriers related by its measured gap, and were 0.45 eV off for electrons and 0.53 for holes (root mean square), with the largest misses on wide gaps. Their differences between two substrates under one metal beat predicting none, though for electrons only narrowly without the gaps of over 5 eV, but those between two metals on one substrate didn't: they were 0.44 eV off against 0.38, though 70% of those measured at 0.2 eV or more had the right sign. The works were compared with those of 62 pairs, mostly from liquid drops on ceramics or glass and then raised by 28% (the median by which the solid metals' calculated surface energies exceed their liquids' measured surface tensions), and were 0.76 J/m² too high on average, most of all on nitrides, SiC and diamond, and their differences were worse than predicting none (1.04 against 0.54 J/m²). The dipole is unchecked. Where two metals' barriers were calculated to differ by 0.65 eV or more, the measured difference was typically a third of that, so a ranking of metals is the calculation's, and may not hold in real contacts. The 25 electron barriers that were calculated at 0.6 eV or less, with 1.5 eV or more for holes, were 0.5 eV too low on average. About a fifth of the library was added after this comparison: most of its magnets, ordered alloys and semimetals, every crystal of over 24 atoms, and those with Pr, Nd or a noble gas. Eleven electron barriers with those metals, seven of them Cr's, were then 0.77 eV off, or 0.43 without Cr on BN, which was 2.2 eV too low. Three more were stopped unfinished.", "properties": {"electron barrier": {"bar": "missed, with an error in a change of substrate of 0.63 eV, against a bar of 0.40 and 1.31 for predicting no change", "least_change_taken_as_resolved": "0.65 eV"}, "hole barrier": {"bar": "missed, with an error in a change of substrate of 0.80 eV, against a bar of 0.40 and 1.71 for predicting no change", "least_change_taken_as_resolved": "0.8 eV"}}, "failed": {"a barrier's change between two metals on one substrate": "an error of 0.44 eV, against a bar of 0.40 and 0.38 for predicting no change", "work of separation": "an error in a change of 1.04 J/m², against a bar of 0.45 and 0.54 for predicting no change"}}, "known_limit": "Against measurements of liquid metals on crystals with a gap, this method's works of separation did worse than predicting no change. They are those of ideal, clean faces, and can be many times the measured ones, above all on diamond, SiC and nitrides. Where our DFT code holds a lanthanide's 4f shell in the core, it uses pslibrary's PAW files with an added f projector. That projector was set by agreement with VASP, so a repeat in VASP isn't wholly independent.", "warnings": ["The 4f electrons of Tm are held in the core, as for a trivalent atom, by pslibrary's PAW files with an added f projector that was set by agreement with VASP.", "Nothing tests how far the two crystals would react in time, or whether this interface could be grown. Other faces, endings or oxygen contents can give very different values."], "substrate": {"formula": "RbTmO2", "space_group": "R-3m", "lattice_lengths_A": [3.403, 3.403, 19.381], "face": "(10-14)", "cells_in_the_ending": 1, "outer_planes_before_relaxing": "RbTmO, O at 0.5 Å, RbTmO at 2.7 Å", "on_the_relaxed_bare_face": "each element's outermost atom lies at a depth of 0.0 Å for Rb, 0.3 Å for O and 0.5 Å for Tm", "hse06_gap_eV": 5.12, "r2scan_rvv10_gap_without_spin_orbit_coupling_eV": 4.12, "spin_orbit_coupling_included": true, "bare_ionisation_energy_eV": 4.72, "bare_electron_affinity_eV": -0.4}, "film": {"formula": "YIr2", "space_group": "Fd-3m", "lattice_lengths_A": [7.514, 7.514, 7.514], "face": "(110)", "cells_in_the_ending": 1, "outer_planes_before_relaxing": "Ir₂, Y₂Ir₂ at 1.3 Å, Ir₂ at 2.7 Å", "on_the_relaxed_bare_face": "each element's outermost atom lies at a depth of 0.0 Å for Ir and 1.0 Å for Y", "note": "The lattice lengths are the unstrained crystal's, and the bare levels the strained film's.", "bare_work_function_eV": 4.62}, "fit": "2 cells of YIr₂(110) on 3 of RbTmO₂(10-14), with [001] along [20-2-1], in 77.2 Å² and 156 atoms; the film is strained by +0.6% and −3.9% in the plane and +1.5% along its normal", "values": {"electron_barrier_eV": 1.84, "hole_barrier_eV": 3.28, "work_of_separation_J_per_m2": 1.75, "shortest_distance_across_A": 2.07, "interface_dipole_eV": 3.18}, "standard_errors": {}, "definitions": {"electron_barrier_eV": "The substrate's conduction edge less the Fermi level.", "hole_barrier_eV": "The Fermi level less the substrate's valence edge.", "work_of_separation_J_per_m2": "The energy to part the interface into two relaxed slabs, with the film still strained.", "shortest_distance_across_A": "The shortest distance between an atom of the substrate and one of the film.", "interface_dipole_eV": "How far joining raises the film's levels against the substrate's, from where a common vacuum level puts them."}, "search": ["the learned potential PET-MAD, with D3's dispersion, relaxed 32 placings of 3 pairs of endings, and has a work of separation of 1.66 J/m² for this one", "RbTmO₂ ends, before relaxing and in one cell of its face, in RbTmO, O at 0.5 Å, RbTmO at 2.7 Å", "YIr₂ ends, before relaxing and in one cell of its face, in Ir₂, Y₂Ir₂ at 1.3 Å, Ir₂ at 2.7 Å", "the potential has no spin, and was given Y in place of Tm"], "other_endings": ["in the same DFT with YIr₂ ending in Ir, Y₂Ir₂ at 1.3 Å, Ir₂ at 2.7 Å (the cut goes through a plane of Ir₂, and leaves it partly filled, with Ir), which ranks 0.17 J/m² behind: electron barrier 1.93 eV, hole barrier 3.19 eV, dipole +2.74 eV and work of separation 1.49 J/m², with a bare work function of 4.27 eV for YIr₂ and Ir–O nearest across (its joined cell's furthest atom, of Y, moved 1.04 Å)", "in the same DFT with YIr₂ ending in Y₂Ir₂, Ir₂ at 1.3 Å, Y₂Ir₂ at 2.7 Å, which ranks 0.41 J/m² behind: electron barrier 0.98 eV, hole barrier 4.13 eV, dipole +3.11 eV and work of separation 1.32 J/m², with a bare work function of 3.69 eV for YIr₂ and Y–O nearest across (its joined cell's furthest atom, of O, moved 0.91 Å; less sure, for a field in a slab)"], "bonding": "shortest distance across 2.07 Å (Ir–O, the film's atom first); contacts within 1.17 times their covalent radii and 0.7 Å of both atoms' shortest: Ir–O 3.9 per nm² at 2.07–2.28 Å, Y–O 1.3 per nm² at 2.22 Å, Ir–Tm 1.3 per nm² at 2.95 Å, Ir–Rb 6.5 per nm² at 3.12–3.60 Å, Y–Tm 2.6 per nm² at 3.73–3.74 Å", "structure": {"cell_A": [[0.0, 7.562, 0.0], [-10.21, 0.0, 0.0], [0.0, 0.0, 46.08]], "symbols": "O Rb Tm O O Rb Tm O O Rb Tm O O Rb Tm O O Rb Tm O O Rb Tm O O Rb Tm O O Rb Tm O O Rb Tm O O Rb Tm O O Rb Tm O O Rb Tm O O Rb Tm O O Rb Tm O O Rb Tm O O Rb Tm O O Rb Tm O O Rb Tm O O Rb Tm O O Rb Tm O O Rb Tm O O Rb Tm O O Rb Tm O O Rb Tm O Y Y Ir Ir Ir Ir Y Y Ir Ir Ir Ir Y Y Ir Ir Ir Ir Y Y Ir Ir Ir Ir Y Y Ir Ir Ir Ir Y Y Ir Ir Ir Ir Y Y Ir Ir Ir Ir Y Y Ir Ir Ir Ir Y Y Ir Ir Ir Ir Y Y Ir Ir Ir Ir", "substrate_atoms": 96, "positions_from_the_learned_potential_A": [[-6.81, 6.62, 7.04], [-5.1, 4.29, 6.72], [-5.11, 0.46, 7.31], [-3.4, 2.03, 7.42], [-5.11, 0.63, 9.5], [-6.8, 5.85, 9.71], [-6.81, 2.18, 9.71], [-5.11, 3.64, 9.99], [-6.81, 2.21, 12.06], [-5.1, 7.46, 12.32], [-5.1, 3.68, 12.32], [-3.4, 5.15, 12.57], [-5.1, 3.75, 14.58], [-6.81, 1.43, 14.83], [-6.81, 5.22, 14.83], [-5.1, 6.69, 15.09], [-6.81, 5.28, 17.1], [-5.1, 2.97, 17.35], [-5.1, 6.75, 17.35], [-3.4, 0.66, 17.61], [-5.1, 6.81, 19.61], [-6.81, 4.5, 19.87], [-6.81, 0.72, 19.87], [-5.1, 2.19, 20.13], [-6.81, 0.79, 22.19], [-5.1, 6.12, 22.55], [-5.12, 2.27, 22.44], [-3.35, 3.78, 22.75], [-5.11, 2.39, 24.67], [-6.81, 0.05, 25.28], [-6.81, 3.8, 25.05], [-5.06, 5.31, 25.31], [-3.41, 6.62, 7.04], [-1.69, 4.29, 6.72], [-1.7, 0.46, 7.31], [-0.0, 2.03, 7.42], [-1.7, 0.63, 9.5], [-3.4, 5.85, 9.71], [-3.4, 2.18, 9.71], [-1.7, 3.64, 9.99], [-3.4, 2.21, 12.06], [-1.7, 7.46, 12.32], [-1.7, 3.68, 12.32], [-0.0, 5.15, 12.57], [-1.7, 3.75, 14.58], [-3.4, 1.43, 14.83], [-3.4, 5.22, 14.83], [-1.7, 6.69, 15.09], [-3.4, 5.28, 17.1], [-1.7, 2.97, 17.35], [-1.7, 6.75, 17.35], [-0.0, 0.66, 17.61], [-1.7, 6.81, 19.61], [-3.4, 4.5, 19.87], [-3.4, 0.72, 19.87], [-1.7, 2.19, 20.13], [-3.4, 0.79, 22.2], [-1.7, 6.1, 22.59], [-1.7, 2.24, 22.41], [-0.05, 3.77, 22.75], [-1.7, 2.3, 25.0], [-3.46, 0.15, 25.21], [-3.42, 3.79, 25.0], [-1.7, 5.24, 25.43], [-0.0, 6.62, 7.04], [-8.5, 4.29, 6.72], [-8.51, 0.46, 7.31], [-6.81, 2.03, 7.42], [-8.51, 0.63, 9.5], [-10.21, 5.85, 9.71], [-0.0, 2.18, 9.71], [-8.51, 3.64, 9.99], [-10.21, 2.21, 12.06], [-8.51, 7.46, 12.32], [-8.51, 3.68, 12.32], [-6.81, 5.15, 12.57], [-8.51, 3.75, 14.58], [-10.21, 1.43, 14.83], [-10.21, 5.22, 14.83], [-8.51, 6.69, 15.09], [-10.21, 5.28, 17.1], [-8.51, 2.97, 17.35], [-8.51, 6.75, 17.35], [-6.81, 0.66, 17.61], [-8.51, 6.81, 19.61], [-10.21, 4.5, 19.87], [-10.21, 0.72, 19.87], [-8.51, 2.19, 20.13], [-0.01, 0.79, 22.2], [-8.51, 6.11, 22.53], [-8.49, 2.27, 22.44], [-6.81, 3.82, 22.74], [-8.5, 2.39, 24.67], [-10.15, 0.16, 25.21], [-10.19, 3.79, 25.0], [-8.55, 5.31, 25.31], [-1.7, 4.93, 39.36], [-4.25, 2.71, 39.35], [-5.53, 0.04, 39.18], [-2.97, 0.03, 39.18], [-4.25, 5.63, 38.15], [-1.7, 2.0, 38.15], [-4.25, 1.0, 36.65], [-1.7, 6.63, 36.65], [-2.98, 3.82, 36.72], [-5.53, 3.81, 36.72], [-1.7, 1.93, 35.39], [-4.25, 5.7, 35.39], [-1.7, 4.77, 34.03], [-4.26, 2.86, 34.03], [-5.54, 0.03, 34.03], [-2.98, 0.03, 34.03], [-4.26, 5.7, 32.68], [-1.7, 1.92, 32.68], [-4.22, 0.98, 31.31], [-1.7, 6.56, 31.15], [-2.97, 3.8, 31.29], [-5.52, 3.83, 31.35], [-1.7, 1.91, 29.94], [-4.22, 5.7, 29.96], [-1.7, 5.16, 27.68], [-4.14, 2.88, 28.56], [-5.52, 0.1, 28.69], [-2.99, 0.03, 28.58], [-4.58, 5.6, 27.3], [-1.7, 2.08, 27.22], [-6.8, 4.93, 39.36], [-9.35, 2.71, 39.35], [-0.42, 0.04, 39.18], [-8.08, 0.03, 39.18], [-9.36, 5.63, 38.15], [-6.81, 2.0, 38.15], [-9.36, 1.0, 36.65], [-6.81, 6.63, 36.65], [-8.08, 3.82, 36.72], [-0.42, 3.81, 36.72], [-6.81, 1.93, 35.39], [-9.36, 5.7, 35.39], [-6.81, 4.77, 34.03], [-9.36, 2.86, 34.03], [-0.43, 0.03, 34.03], [-8.08, 0.03, 34.03], [-9.36, 5.7, 32.68], [-6.81, 1.92, 32.68], [-9.4, 0.98, 31.31], [-6.81, 6.66, 31.34], [-8.09, 3.84, 31.36], [-0.43, 3.81, 31.27], [-6.81, 1.88, 30.13], [-9.4, 5.7, 29.96], [-6.81, 4.81, 28.74], [-9.46, 2.88, 28.56], [-0.41, 0.03, 28.6], [-8.08, 0.11, 28.67], [-9.02, 5.59, 27.3], [-6.8, 2.19, 27.59]], "relaxed_positions_A": [[-6.81, 6.62, 7.04], [-5.1, 4.29, 6.72], [-5.11, 0.46, 7.31], [-3.4, 2.03, 7.42], [-5.11, 0.63, 9.5], [-6.8, 5.85, 9.71], [-6.81, 2.18, 9.71], [-5.11, 3.64, 9.99], [-6.81, 2.21, 12.06], [-5.1, 7.46, 12.32], [-5.1, 3.68, 12.32], [-3.4, 5.15, 12.57], [-5.1, 3.75, 14.58], [-6.81, 1.43, 14.83], [-6.81, 5.22, 14.83], [-5.1, 6.69, 15.09], [-6.81, 5.28, 17.1], [-5.1, 2.97, 17.35], [-5.1, 6.75, 17.35], [-3.4, 0.66, 17.61], [-5.1, 6.81, 19.61], [-6.81, 4.5, 19.87], [-6.81, 0.72, 19.87], [-5.1, 2.19, 20.13], [-6.81, 0.8, 22.12], [-5.12, 6.09, 22.48], [-5.12, 2.25, 22.38], [-3.36, 3.72, 22.67], [-5.1, 2.35, 24.55], [-6.81, 0.02, 25.19], [-6.81, 3.72, 24.95], [-5.06, 5.21, 25.18], [-3.41, 6.62, 7.04], [-1.69, 4.29, 6.72], [-1.7, 0.46, 7.31], [-0.0, 2.03, 7.42], [-1.7, 0.63, 9.5], [-3.4, 5.85, 9.71], [-3.4, 2.18, 9.71], [-1.7, 3.64, 9.99], [-3.4, 2.21, 12.06], [-1.7, 7.46, 12.32], [-1.7, 3.68, 12.32], [0.0, 5.15, 12.57], [-1.7, 3.75, 14.58], [-3.4, 1.43, 14.83], [-3.4, 5.22, 14.83], [-1.7, 6.69, 15.09], [-3.4, 5.28, 17.1], [-1.7, 2.97, 17.35], [-1.7, 6.75, 17.35], [0.0, 0.66, 17.61], [-1.7, 6.81, 19.61], [-3.4, 4.5, 19.87], [-3.4, 0.72, 19.87], [-1.7, 2.19, 20.13], [-3.39, 0.8, 22.12], [-1.7, 6.08, 22.51], [-1.7, 2.22, 22.36], [-0.04, 3.72, 22.67], [-1.7, 2.29, 24.79], [-3.45, 0.13, 25.05], [-3.42, 3.73, 24.86], [-1.7, 5.14, 25.26], [-0.0, 6.62, 7.04], [-8.5, 4.29, 6.72], [-8.51, 0.46, 7.31], [-6.81, 2.03, 7.42], [-8.51, 0.63, 9.5], [-10.21, 5.85, 9.71], [-0.0, 2.18, 9.71], [-8.51, 3.64, 9.99], [-10.21, 2.21, 12.06], [-8.51, 7.46, 12.32], [-8.51, 3.68, 12.32], [-6.81, 5.15, 12.57], [-8.51, 3.75, 14.58], [-10.21, 1.43, 14.83], [-10.21, 5.22, 14.83], [-8.51, 6.69, 15.09], [-10.21, 5.28, 17.1], [-8.51, 2.97, 17.35], [-8.51, 6.75, 17.35], [-6.81, 0.66, 17.61], [-8.51, 6.81, 19.61], [-10.21, 4.5, 19.87], [-10.21, 0.72, 19.87], [-8.51, 2.19, 20.13], [-0.01, 0.8, 22.12], [-8.5, 6.09, 22.47], [-8.49, 2.25, 22.38], [-6.81, 3.74, 22.66], [-8.51, 2.35, 24.55], [-10.16, 0.13, 25.05], [-10.19, 3.73, 24.85], [-8.56, 5.21, 25.18], [-1.69, 4.88, 39.2], [-4.25, 2.65, 39.2], [-5.52, -0.02, 39.02], [-2.97, -0.02, 39.02], [-4.25, 5.58, 37.99], [-1.7, 1.94, 38.0], [-4.25, 0.94, 36.49], [-1.7, 6.58, 36.5], [-2.97, 3.76, 36.57], [-5.53, 3.76, 36.56], [-1.7, 1.88, 35.24], [-4.25, 5.64, 35.24], [-1.7, 4.71, 33.88], [-4.26, 2.8, 33.88], [-5.53, -0.03, 33.88], [-2.98, -0.02, 33.88], [-4.25, 5.65, 32.53], [-1.7, 1.87, 32.53], [-4.21, 0.92, 31.15], [-1.7, 6.47, 30.96], [-2.97, 3.75, 31.16], [-5.53, 3.79, 31.18], [-1.7, 1.86, 29.8], [-4.23, 5.64, 29.81], [-1.7, 5.08, 27.48], [-4.16, 2.82, 28.4], [-5.53, 0.06, 28.55], [-2.98, -0.03, 28.41], [-4.54, 5.58, 27.15], [-1.7, 2.04, 27.05], [-6.8, 4.88, 39.2], [-9.35, 2.65, 39.2], [-0.42, -0.02, 39.02], [-8.08, -0.02, 39.02], [-9.36, 5.58, 37.99], [-6.8, 1.94, 38.0], [-9.36, 0.94, 36.49], [-6.8, 6.58, 36.5], [-8.08, 3.76, 36.57], [-0.42, 3.76, 36.56], [-6.81, 1.88, 35.24], [-9.36, 5.64, 35.24], [-6.81, 4.71, 33.88], [-9.36, 2.8, 33.88], [-0.43, -0.03, 33.88], [-8.08, -0.02, 33.88], [-9.36, 5.65, 32.53], [-6.81, 1.87, 32.53], [-9.4, 0.92, 31.15], [-6.81, 6.6, 31.19], [-8.08, 3.79, 31.18], [-0.43, 3.75, 31.16], [-6.81, 1.85, 29.98], [-9.38, 5.64, 29.81], [-6.81, 4.79, 28.54], [-9.45, 2.82, 28.4], [-0.42, -0.03, 28.41], [-8.09, 0.06, 28.56], [-9.07, 5.58, 27.15], [-6.8, 2.17, 27.46]], "largest_force_eV_per_A": 0.056}, "run_times": ["structure search with the learned potential PET-MAD and D3 (156 atoms): 228 s on 16 vCPUs (AMD EPYC).", "r²SCAN+rVV10 potentials and edges of a bulk crystal in our DFT code (4 atoms): 5 s on 16 vCPUs (AMD EPYC).", "HSE06 band edges of a bulk crystal in our DFT code (4 atoms): 40 s on 16 vCPUs (AMD EPYC).", "r²SCAN+rVV10 relaxation of a slab in our DFT code, 6 runs (60 to 156 atoms): 49 to 918 s each on 16 vCPUs (AMD EPYC, Intel Xeon).", "r²SCAN+rVV10 single point of a slab in our DFT code, 2 runs (156 atoms): 302 to 394 s each on 60 vCPUs (Intel Xeon).", "r²SCAN+rVV10 single point of a slab in our DFT code, 4 runs (60 to 96 atoms): 62 to 94 s each on 16 vCPUs (Intel Xeon).", "r²SCAN+rVV10 relaxation of a slab in our DFT code (156 atoms): 4,347 s on 16 vCPUs (Intel Xeon).", "r²SCAN+rVV10 relaxation of a slab in our DFT code (156 atoms): 3,531 s on 16 vCPUs (Intel Xeon).", "r²SCAN+rVV10 single point of a slab in our DFT code (156 atoms): 2,825 s on 60 vCPUs (Intel Xeon)."]}